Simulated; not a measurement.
{"formula": "LaCuZnAs2", "space_group": "P3m1", "property": "Bader charges", "method": {"name": "r²SCAN, with Bader's analysis of the density", "program": "our DFT code", "known_error": "In our tests on over 100 crystals, our DFT code's and VASP's mean charges of an element differed by 0.01 e in the median, and by about 0.3 e at most, in perchlorates, where our DFT code's match a calculation with all the electrons."}, "notes": ["Sites are numbered by element in the order of the structure's list, and are given only where an element's atoms differ by 0.05 e or more.", "A Bader charge is not an oxidation state: in a salt it's usually smaller, and in an alloy it also counts how the atoms share the space.", "Our own script averages the atoms' charges, and gives any maximum of the density on a bond between two like atoms of a non-metal or metalloid to those atoms."], "caution": "The crystal's structure or ground state is in some doubt; see the notes after the results.", "values": {"mean_charges_e": {"La": 1.62, "Cu": 0.17, "Zn": 0.56, "As": -1.18}, "charges_of_unlike_sites_e": {"As1": -1.2, "As2": -1.15}, "mean_basin_volumes_Å3": {"La": 21.8, "Cu": 15.6, "Zn": 15.0, "As": 26.7}}, "structure": {"cell": {"a": 4.194, "c": 6.946}, "sites": [["La", "1a", 0, 0, 0], ["Cu", "1b", "1/3", "2/3", 0.3428], ["Zn", "1c", "2/3", "1/3", 0.6093], ["As", "1b", "1/3", "2/3", 0.7192], ["As", "1c", "2/3", "1/3", 0.2527]], "relaxed_in": "r²SCAN", "starting_structure": "a guess, made by putting other elements into another crystal's structure, and relaxing or resizing it with learned potentials"}, "ground_state": {"method": "r²SCAN", "program": "our DFT code", "energy_above_hull_meV_per_atom": 2, "magnetic_order": "none"}, "notes_on_the_results": {"notes": ["The remaining notes are on the crystal's structure and ground state.", "In r²SCAN, a gap as narrow as this crystal's is often half the real one, or less."]}, "run_times": {"this_property": ["Our DFT code, r²SCAN single point with Bader charges (5 atoms, 450 k-points): 18 s on 4 vCPUs (AMD EPYC)."]}}